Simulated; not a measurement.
{"material": "P4₂/mmc PtS(100) on R3m Sb₂TeSe₂(0001)", "family": "junctions of semiconductors and insulators", "design": {"substrate": "Sb2TeSe2", "film": "PtS", "fit": 1}, "method": "One abrupt interface between two stoichiometric slabs in vacuum, at 0 K, with the film strained to the substrate. Indices are on the axes of each space group's standard setting. Each crystal was relaxed beforehand in r²SCAN+rVV10 in VASP. The learned potential PET-MAD ranked its faces and endings, and with D3 chose the arrangement, and but for magnetic metals and some other magnets set the film's thinning and inner displacements and each slab's far face, which DFT holds as they are. r²SCAN+rVV10 in our DFT code (PAW, 480 eV, dipole correction) relaxed up to 6 Å on each side of the interface, and the same atoms of each slab alone, for up to three pairs of endings. The values are those of the pair with the highest work of separation less the cost of its two cuts, which is the potential's less what the bare slabs gain in DFT. Band edges are those of the unstrained bulk crystals in HSE06, plus any spin–orbit shift, lined up by the atoms' potentials in each slab's middle, and followed to the interface along any field there. The spin–orbit shifts of Sb₂TeSe₂ are HSE06's own, on that build. They're how far the whole zone's edges move, against the mean potential, when the coupling is turned on. The spin–orbit shifts of PtS are from r²SCAN in VASP.", "check_against_measurements": {"summary": "The valence offsets were compared with published measurements on 103 pairs, whatever face was measured, and the conduction offsets on 40, many of them derived from measured gaps. They were 0.91 and 0.93 eV off (root mean square). Half of the valence offsets were within 0.38 eV, but 19 missed by over 1 eV, and the worst by 3.9 eV. Sorted afterwards, those with a face that is said to be made neutral by a partly filled plane, or with a warning of a field, did no better than predicting no change, and those with a gap of over 6 eV were about 1.2 eV off. The work and the dipole are unchecked. About a fifth of the library was added after this comparison: most of its magnets, ordered alloys and semimetals, every crystal of over 24 atoms, and those with Pr, Nd or a noble gas.", "properties": {"valence offset": {"bar": "missed, with a mean error in a change of 0.92 eV, against a bar of 0.35 and 1.76 for predicting no change", "least_change_taken_as_resolved": "0.95 eV"}, "conduction offset": {"bar": "missed, with a mean error in a change of 0.70 eV, against a bar of 0.35 and 1.42 for predicting no change", "least_change_taken_as_resolved": "0.95 eV"}}}, "known_limit": "Our DFT code often warns that a k-mesh, which is shifted off Γ, lacks the crystal's symmetry. For 107 bulk crystals with that warning, the HSE06 gaps were within 0.1 eV of VASP's. Its effect on the slabs is untested.", "warnings": ["Nothing tests how far the two crystals would react in time, or whether this interface could be grown. Other faces, endings or oxygen contents can give very different values."], "caution": "Some of these results are doubtful; see the notes after them.", "substrate": {"formula": "Sb2TeSe2", "space_group": "R3m", "lattice_lengths_A": [4.113, 4.113, 29.757], "face": "(0001)", "cells_in_the_ending": 1, "outer_planes_before_relaxing": "Te, Sb at 1.8 Å", "on_the_relaxed_bare_face": "each element's outermost atom lies at a depth of 0.0 Å for Te, 1.8 Å for Sb and 3.6 Å for Se", "hse06_gap_eV": 0.33, "r2scan_rvv10_gap_without_spin_orbit_coupling_eV": 0.57, "spin_orbit_coupling_included": true, "bare_ionisation_energy_eV": null, "bare_electron_affinity_eV": null}, "film": {"formula": "PtS", "space_group": "P4_2/mmc", "lattice_lengths_A": [3.476, 3.476, 6.121], "face": "(100)", "cells_in_the_ending": 2, "outer_planes_before_relaxing": "Pt, Pt₂S₄ at 1.7 Å", "on_the_relaxed_bare_face": "each element's outermost atom lies at a depth of 0.0 Å for Pt and 1.4 Å for S", "note": "The lattice lengths are the unstrained crystal's, and the bare levels the strained film's.", "hse06_gap_eV": 1.54, "r2scan_rvv10_gap_without_spin_orbit_coupling_eV": 0.8, "spin_orbit_coupling_included": true, "bare_ionisation_energy_eV": 5.6, "bare_electron_affinity_eV": 4.06}, "fit": "4 cells of PtS(100) on 6 of Sb₂TeSe₂(0001), with [010] along [10-10], in 87.9 Å² and 202 atoms; the film is strained by +2.5% and +0.8% in the plane and −1.3% along its normal", "values": {"valence_offset_eV": 0.22, "conduction_offset_eV": 1.43, "work_of_separation_J_per_m2": 1.01, "shortest_distance_across_A": 2.66, "interface_dipole_eV": null, "alignment": "staggered (type II), with the lower conduction edge in Sb₂TeSe₂ and the higher valence edge in PtS"}, "standard_errors": {"valence_offset_eV": 0.09, "conduction_offset_eV": 0.09, "interface_dipole_eV": null}, "definitions": {"valence_offset_eV": "The film's valence edge less the substrate's.", "conduction_offset_eV": "The film's conduction edge less the substrate's.", "work_of_separation_J_per_m2": "The energy to part the interface into two relaxed slabs, with the film still strained.", "shortest_distance_across_A": "The shortest distance between an atom of the substrate and one of the film.", "interface_dipole_eV": "How far joining raises the film's levels against the substrate's, from where a common vacuum level puts them.", "standard_errors": "Rough allowances for tied endings, a field in a slab, charge in r²SCAN's bands or a semimetal's gap on the k-mesh. They aren't statistical, and leave out the method's own error."}, "search": ["the learned potential PET-MAD, with D3's dispersion, relaxed 32 placings of 2 pairs of endings, and has a work of separation of 1.00 J/m² for this one", "Sb₂TeSe₂ ends, before relaxing and in one cell of its face, in Te, Sb at 1.8 Å", "PtS(100) is made neutral by a partly filled outer plane, and ends, before relaxing and in 2 cells of its face, in Pt, Pt₂S₄ at 1.7 Å"], "other_endings": ["in the same DFT with PtS ending in PtS₂, Pt₂ at 1.7 Å, which ranks 0.75 J/m² behind: valence offset −0.91 eV, conduction offset +0.30 eV and work of separation 0.25 J/m², with a bare ionisation energy of 6.24 eV for PtS and Pt–Te nearest across (its joined cell's furthest atom, of Pt, moved 0.31 Å; less sure, for a field in a slab)"], "bonding": "shortest distance across 2.66 Å (Pt–Te, the film's atom first); contacts within 1.17 times their covalent radii and 0.7 Å of both atoms' shortest: Pt–Te 6.8 per nm² at 2.66–2.78 Å", "structure": {"cell_A": [[0.0, 7.125, 0.0], [-12.34, 0.0, 0.0], [0.0, 0.0, 67.2]], "symbols": "Se Sb Se Sb Te Se Sb Se Sb Te Se Sb Se Sb Te Se Sb Se Sb Te Se Sb Se Sb Te Se Sb Se Sb Te Se Sb Se Sb Te Se Sb Se Sb Te Se Sb Se Sb Te Se Sb Se Sb Te Se Sb Se Sb Te Se Sb Se Sb Te Se Sb Se Sb Te Se Sb Se Sb Te Se Sb Se Sb Te Se Sb Se Sb Te Se Sb Se Sb Te Se Sb Se Sb Te Pt Pt S S Pt S S Pt Pt Pt S S Pt S S Pt Pt Pt S S Pt S S Pt Pt Pt S S Pt S S Pt Pt Pt S S Pt S S Pt Pt Pt S S Pt S S Pt Pt Pt S S Pt S S Pt Pt Pt S S Pt S S Pt Pt Pt S S Pt S S Pt Pt Pt S S Pt S S Pt Pt Pt S S Pt S S Pt Pt Pt S S Pt S S Pt Pt Pt S S Pt S S Pt Pt Pt S S Pt S S Pt", "substrate_atoms": 90, "positions_from_the_learned_potential_A": [[-8.22, 2.37, 7.65], [-6.17, 3.56, 9.15], [-6.16, 1.19, 10.98], [-8.23, 2.37, 12.83], [-8.23, 0.0, 14.6], [-6.17, 1.19, 17.59], [-8.23, 2.37, 19.09], [-8.23, 0.0, 20.9], [-6.17, 1.19, 22.75], [-8.23, 2.37, 24.52], [-8.23, 0.0, 27.5], [-6.17, 1.19, 29.01], [-8.21, 2.36, 30.81], [-4.12, 7.02, 32.79], [-6.19, 1.16, 34.49], [-10.28, 5.94, 7.65], [-8.22, 7.12, 9.15], [-8.22, 4.75, 10.98], [-10.28, 5.94, 12.83], [-10.28, 3.56, 14.6], [-8.23, 4.75, 17.59], [-10.28, 5.94, 19.09], [-10.28, 3.56, 20.9], [-8.23, 4.75, 22.75], [-10.28, 5.94, 24.52], [-10.28, 3.56, 27.5], [-8.23, 4.75, 29.01], [-10.29, 5.94, 30.77], [-6.09, 3.49, 32.75], [-8.33, 4.81, 34.56], [-4.11, 2.37, 7.65], [-2.05, 3.56, 9.15], [-2.05, 1.19, 10.98], [-4.11, 2.37, 12.83], [-4.11, 0.0, 14.6], [-2.06, 1.19, 17.59], [-4.11, 2.37, 19.09], [-4.11, 0.0, 20.9], [-2.06, 1.19, 22.75], [-4.11, 2.37, 24.52], [-4.11, 0.0, 27.5], [-2.06, 1.19, 29.01], [-4.12, 2.44, 30.97], [-0.06, 0.07, 32.64], [-2.04, 1.16, 34.5], [-6.17, 5.94, 7.65], [-4.11, 7.12, 9.15], [-4.11, 4.75, 10.98], [-6.17, 5.94, 12.83], [-6.17, 3.56, 14.6], [-4.11, 4.75, 17.59], [-6.17, 5.94, 19.09], [-6.17, 3.56, 20.9], [-4.11, 4.75, 22.75], [-6.17, 5.94, 24.52], [-6.17, 3.56, 27.5], [-4.11, 4.75, 29.01], [-6.16, 5.94, 30.79], [-2.14, 3.49, 32.76], [-4.11, 4.69, 34.57], [-12.34, 2.37, 7.65], [-10.28, 3.56, 9.15], [-10.28, 1.19, 10.98], [-12.34, 2.37, 12.83], [-12.34, 0.0, 14.6], [-10.28, 1.19, 17.59], [-0.0, 2.37, 19.09], [-12.34, 0.0, 20.9], [-10.28, 1.19, 22.75], [-12.34, 2.37, 24.52], [-12.34, 0.0, 27.5], [-10.28, 1.19, 29.01], [-0.02, 2.36, 30.81], [-8.18, 0.08, 32.63], [-10.28, 1.19, 34.42], [-2.05, 5.94, 7.65], [-12.34, 7.12, 9.15], [-12.33, 4.75, 10.98], [-2.06, 5.94, 12.83], [-2.06, 3.56, 14.6], [-12.34, 4.75, 17.59], [-2.06, 5.94, 19.09], [-2.06, 3.56, 20.9], [-12.34, 4.75, 22.75], [-2.06, 5.94, 24.52], [-2.06, 3.56, 27.5], [-0.0, 4.75, 29.01], [-2.08, 5.94, 30.79], [-10.29, 3.67, 32.63], [-12.23, 4.81, 34.57], [-4.1, 2.99, 59.55], [-1.02, 4.78, 57.97], [-2.48, 3.0, 58.01], [-5.7, 3.0, 58.0], [-7.17, 4.78, 57.97], [-8.67, 3.0, 58.13], [-11.86, 3.0, 58.13], [-4.09, 3.0, 56.35], [-10.26, 3.0, 56.46], [-0.99, 4.78, 54.68], [-2.5, 3.0, 54.66], [-5.67, 3.0, 54.66], [-7.19, 4.78, 54.68], [-8.71, 3.0, 54.71], [-11.81, 3.0, 54.71], [-4.09, 3.0, 52.98], [-10.26, 3.0, 52.98], [-1.0, 4.78, 51.27], [-2.52, 3.0, 51.27], [-5.65, 3.0, 51.27], [-7.17, 4.78, 51.27], [-8.69, 3.0, 51.27], [-11.82, 3.0, 51.27], [-4.09, 3.0, 49.55], [-10.26, 3.0, 49.55], [-1.0, 4.78, 47.84], [-2.52, 3.0, 47.84], [-5.65, 3.0, 47.84], [-7.17, 4.78, 47.84], [-8.69, 3.0, 47.84], [-11.82, 3.0, 47.84], [-4.09, 3.0, 46.12], [-10.26, 3.0, 46.12], [-1.0, 4.78, 44.41], [-2.52, 3.0, 44.41], [-5.65, 3.0, 44.41], [-7.17, 4.78, 44.41], [-8.69, 3.0, 44.41], [-11.82, 3.0, 44.41], [-4.09, 3.0, 42.69], [-10.26, 3.0, 42.69], [-1.02, 4.78, 40.98], [-2.54, 3.0, 40.96], [-5.63, 3.0, 40.96], [-7.15, 4.78, 40.98], [-8.67, 3.0, 41.02], [-11.85, 3.0, 41.02], [-4.09, 2.99, 39.21], [-10.26, 2.97, 39.34], [-1.01, 4.78, 37.78], [-2.51, 3.0, 37.54], [-5.68, 3.01, 37.55], [-7.18, 4.79, 37.77], [-8.68, 3.01, 37.68], [-11.85, 3.0, 37.69], [-10.27, 3.41, 35.97], [-4.1, 6.55, 59.55], [-1.02, 1.22, 57.97], [-2.48, 6.57, 58.01], [-5.7, 6.56, 58.0], [-7.17, 1.22, 57.97], [-8.67, 6.56, 58.13], [-11.86, 6.56, 58.13], [-4.09, 6.56, 56.35], [-10.26, 6.56, 56.46], [-0.99, 1.22, 54.68], [-2.5, 6.56, 54.66], [-5.67, 6.56, 54.66], [-7.19, 1.22, 54.68], [-8.71, 6.56, 54.71], [-11.81, 6.56, 54.71], [-4.09, 6.56, 52.98], [-10.26, 6.56, 52.98], [-1.0, 1.22, 51.27], [-2.52, 6.56, 51.27], [-5.65, 6.56, 51.27], [-7.17, 1.22, 51.27], [-8.69, 6.56, 51.27], [-11.82, 6.56, 51.27], [-4.09, 6.56, 49.55], [-10.26, 6.56, 49.55], [-1.0, 1.22, 47.84], [-2.52, 6.56, 47.84], [-5.65, 6.56, 47.84], [-7.17, 1.22, 47.84], [-8.69, 6.56, 47.84], [-11.82, 6.56, 47.84], [-4.09, 6.56, 46.12], [-10.26, 6.56, 46.12], [-1.0, 1.22, 44.41], [-2.52, 6.56, 44.41], [-5.65, 6.56, 44.41], [-7.17, 1.22, 44.41], [-8.69, 6.56, 44.41], [-11.82, 6.56, 44.41], [-4.09, 6.56, 42.69], [-10.26, 6.56, 42.69], [-1.02, 1.22, 41.0], [-2.54, 6.56, 40.96], [-5.63, 6.56, 40.96], [-7.15, 1.22, 41.0], [-8.67, 6.57, 41.02], [-11.85, 6.56, 41.03], [-4.09, 6.58, 39.21], [-10.26, 6.59, 39.35], [-0.99, 1.22, 37.69], [-2.51, 6.56, 37.54], [-5.68, 6.56, 37.55], [-7.2, 1.22, 37.68], [-8.68, 6.56, 37.69], [-11.85, 6.56, 37.7], [-10.27, 6.1, 36.01]], "relaxed_positions_A": [[-8.22, 2.37, 7.65], [-6.17, 3.56, 9.15], [-6.16, 1.19, 10.98], [-8.23, 2.37, 12.83], [-8.23, 0.0, 14.6], [-6.17, 1.19, 17.59], [-8.23, 2.37, 19.09], [-8.23, 0.0, 20.9], [-6.17, 1.19, 22.75], [-8.23, 2.37, 24.52], [-8.23, 0.0, 27.5], [-6.17, 1.19, 29.01], [-8.19, 2.36, 30.8], [-4.11, 7.01, 32.82], [-6.18, 1.14, 34.52], [-10.28, 5.94, 7.65], [-8.22, 7.12, 9.15], [-8.22, 4.75, 10.98], [-10.28, 5.94, 12.83], [-10.28, 3.56, 14.6], [-8.23, 4.75, 17.59], [-10.28, 5.94, 19.09], [-10.28, 3.56, 20.9], [-8.23, 4.75, 22.75], [-10.28, 5.94, 24.52], [-10.28, 3.56, 27.5], [-8.23, 4.75, 29.01], [-10.28, 5.94, 30.8], [-6.08, 3.47, 32.74], [-8.35, 4.79, 34.53], [-4.11, 2.37, 7.65], [-2.05, 3.56, 9.15], [-2.05, 1.19, 10.98], [-4.11, 2.37, 12.83], [-4.11, 0.0, 14.6], [-2.06, 1.19, 17.59], [-4.11, 2.37, 19.09], [-4.11, 0.0, 20.9], [-2.06, 1.19, 22.75], [-4.11, 2.37, 24.52], [-4.11, 0.0, 27.5], [-2.06, 1.19, 29.01], [-4.11, 2.42, 31.0], [-0.08, 0.05, 32.63], [-2.05, 1.14, 34.52], [-6.17, 5.94, 7.65], [-4.11, 7.12, 9.15], [-4.11, 4.75, 10.98], [-6.17, 5.94, 12.83], [-6.17, 3.56, 14.6], [-4.11, 4.75, 17.59], [-6.17, 5.94, 19.09], [-6.17, 3.56, 20.9], [-4.11, 4.75, 22.75], [-6.17, 5.94, 24.52], [-6.17, 3.56, 27.5], [-4.11, 4.75, 29.01], [-6.18, 5.93, 30.82], [-2.14, 3.48, 32.75], [-4.11, 4.66, 34.6], [-12.34, 2.37, 7.65], [-10.28, 3.56, 9.15], [-10.28, 1.19, 10.98], [-12.34, 2.37, 12.83], [-12.34, 0.0, 14.6], [-10.28, 1.19, 17.59], [0.0, 2.37, 19.09], [-12.34, 0.0, 20.9], [-10.28, 1.19, 22.75], [-12.34, 2.37, 24.52], [-12.34, 0.0, 27.5], [-10.28, 1.19, 29.01], [-0.04, 2.37, 30.8], [-8.15, 0.06, 32.63], [-10.28, 1.19, 34.44], [-2.05, 5.94, 7.65], [-12.34, 7.12, 9.15], [-12.33, 4.75, 10.98], [-2.06, 5.94, 12.83], [-2.06, 3.56, 14.6], [-12.34, 4.75, 17.59], [-2.06, 5.94, 19.09], [-2.06, 3.56, 20.9], [-12.34, 4.75, 22.75], [-2.06, 5.94, 24.52], [-2.06, 3.56, 27.5], [0.0, 4.75, 29.01], [-2.04, 5.94, 30.82], [-10.28, 3.67, 32.58], [-12.2, 4.79, 34.54], [-4.11, 2.98, 59.58], [-1.03, 4.77, 58.0], [-2.49, 2.99, 58.04], [-5.71, 2.99, 58.04], [-7.18, 4.77, 58.01], [-8.68, 2.99, 58.17], [-11.86, 2.99, 58.17], [-4.1, 2.99, 56.39], [-10.27, 2.99, 56.5], [-0.99, 4.77, 54.71], [-2.51, 2.99, 54.7], [-5.68, 2.99, 54.69], [-7.2, 4.77, 54.71], [-8.72, 2.99, 54.75], [-11.82, 2.99, 54.74], [-4.09, 2.99, 53.02], [-10.26, 2.99, 53.02], [-1.01, 4.77, 51.31], [-2.53, 2.99, 51.31], [-5.66, 2.99, 51.31], [-7.18, 4.77, 51.31], [-8.7, 2.99, 51.31], [-11.83, 2.99, 51.31], [-4.09, 2.99, 49.59], [-10.26, 2.99, 49.59], [-1.01, 4.77, 47.88], [-2.53, 2.99, 47.88], [-5.66, 2.99, 47.88], [-7.18, 4.77, 47.88], [-8.7, 2.99, 47.88], [-11.83, 2.99, 47.88], [-4.09, 2.99, 46.16], [-10.26, 2.99, 46.16], [-1.01, 4.77, 44.44], [-2.53, 2.99, 44.44], [-5.66, 2.99, 44.44], [-7.18, 4.77, 44.44], [-8.7, 2.99, 44.44], [-11.83, 2.99, 44.44], [-4.09, 2.99, 42.73], [-10.26, 2.99, 42.73], [-1.02, 4.78, 41.01], [-2.55, 2.99, 40.99], [-5.64, 2.99, 40.99], [-7.17, 4.78, 41.01], [-8.69, 2.99, 41.04], [-11.84, 2.99, 41.04], [-4.09, 2.97, 39.24], [-10.26, 2.96, 39.34], [-1.0, 4.77, 37.8], [-2.5, 2.99, 37.58], [-5.69, 2.99, 37.58], [-7.19, 4.77, 37.8], [-8.68, 3.0, 37.68], [-11.85, 3.0, 37.68], [-10.27, 3.37, 35.96], [-4.11, 6.54, 59.58], [-1.03, 1.21, 58.0], [-2.49, 6.56, 58.04], [-5.71, 6.55, 58.04], [-7.18, 1.21, 58.01], [-8.68, 6.55, 58.17], [-11.86, 6.56, 58.17], [-4.1, 6.55, 56.39], [-10.27, 6.56, 56.5], [-0.99, 1.21, 54.71], [-2.51, 6.55, 54.7], [-5.68, 6.55, 54.69], [-7.2, 1.21, 54.71], [-8.72, 6.55, 54.75], [-11.82, 6.55, 54.74], [-4.09, 6.55, 53.02], [-10.26, 6.55, 53.02], [-1.01, 1.21, 51.31], [-2.53, 6.55, 51.31], [-5.66, 6.55, 51.31], [-7.18, 1.21, 51.31], [-8.7, 6.55, 51.31], [-11.83, 6.55, 51.31], [-4.09, 6.55, 49.59], [-10.26, 6.55, 49.59], [-1.01, 1.21, 47.88], [-2.53, 6.55, 47.88], [-5.66, 6.55, 47.88], [-7.18, 1.21, 47.88], [-8.7, 6.55, 47.88], [-11.83, 6.55, 47.88], [-4.09, 6.55, 46.16], [-10.26, 6.55, 46.16], [-1.01, 1.21, 44.44], [-2.53, 6.55, 44.44], [-5.66, 6.55, 44.44], [-7.18, 1.21, 44.44], [-8.7, 6.55, 44.44], [-11.83, 6.55, 44.44], [-4.09, 6.55, 42.73], [-10.26, 6.55, 42.73], [-1.02, 1.21, 41.03], [-2.55, 6.56, 40.99], [-5.64, 6.56, 40.99], [-7.17, 1.21, 41.03], [-8.69, 6.56, 41.04], [-11.84, 6.56, 41.04], [-4.09, 6.58, 39.24], [-10.26, 6.58, 39.33], [-0.98, 1.21, 37.69], [-2.5, 6.55, 37.58], [-5.69, 6.55, 37.58], [-7.21, 1.21, 37.69], [-8.68, 6.55, 37.68], [-11.85, 6.55, 37.68], [-10.27, 6.09, 35.98]], "largest_force_eV_per_A": 0.017}, "notes_on_the_results": {"warnings": ["The slab of Sb₂TeSe₂ carries a field, by which its levels are put 0.58 eV lower at the interface than in its middle. The values are less sure for that.", "In the slab of Sb₂TeSe₂, the elements' potentials have shifted from the bulk's by amounts that differ by 0.32 eV, and their mean places its edges.", "Spin–orbit coupling may close or invert Sb₂TeSe₂'s gap, so its edges may be out by a few tenths of an eV.", "Alone, the slab of PtS has states deep in its gap, as a face that isn't fully reconstructed does. Its bare levels, the dipole and the work may therefore be far from a real surface's, and so may the line-up where the crystals hardly bond.", "The joined cell has next to no gap in r²SCAN, so the offsets depend on how the states there are filled.", "The comparison with measurements had no search of the whole zone, and took every spin–orbit shift from r²SCAN, so it doesn't test how the edges of Sb₂TeSe₂ are found here."], "why_null": "Values of bare_ionisation_energy_eV, bare_electron_affinity_eV and interface_dipole_eV that aren't known to be sound are left out."}, "run_times": ["structure search with the learned potential PET-MAD and D3 (202 atoms): 302 s on 16 vCPUs (AMD EPYC).", "r²SCAN+rVV10 potentials and edges of a bulk crystal in our DFT code, 2 runs (4 to 5 atoms): 6 to 8 s each on 16 vCPUs (AMD EPYC, Intel Xeon).", "HSE06 band edges of a bulk crystal in our DFT code, 2 runs (4 to 5 atoms): 8 to 21 s each on 16 vCPUs (Intel Xeon).", "r²SCAN+rVV10 relaxation of a slab in our DFT code, 5 runs (90 to 202 atoms): 232 to 1,515 s each on 16 vCPUs (Intel Xeon).", "r²SCAN+rVV10 single point of a slab in our DFT code, 5 runs (90 to 202 atoms): 98 to 845 s each on 16 vCPUs (Intel Xeon).", "HSE06 band edges of Sb₂TeSe₂, at listed points and over the zone, in our DFT code (5 atoms): 22 s on 16 vCPUs (Intel Xeon).", "HSE06 band edges of Sb₂TeSe₂ over the zone, without and with spin–orbit coupling, each started from r²SCAN, in our DFT code (5 atoms): 251 s on 16 vCPUs (Intel Xeon).", "HSE06 band edges of PtS, at listed points and over the zone, in our DFT code (4 atoms): 7 s on 16 vCPUs (AMD EPYC)."]}